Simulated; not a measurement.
{"series": "The Σ35 (513)[11-2] symmetric tilt boundary in CsCl type crystals", "what_changes": "the crystal", "about": "These values are gathered from the members' own records, and the series may have further members that aren't given here. A pair of members is compared in the methods that have both. The methods disagree on it if two put it in opposite orders, each by more than any stated margin, and it's otherwise too close to tell if one is within that margin. Signs are counted likewise. A percentage is null where the mean size is within the margin. Agreement between methods doesn't show that they're right.", "quantities": [{"quantity": "the boundary's energy, in J/m²", "methods_and_checks": [{"for": ["CoAl"], "about": "DFT at 0 K in the DFT code, on the lowest form that a search with potentials found, but for any that was set aside. The boundary has the crystal's own composition. The parted faces keep the boundary's repeat, with no larger reconstruction, and may keep part of the boundary. A larger repeat or a further search may find a weaker cut. Our energies of conducting compounds' boundaries have no lab check, as we found no usable measurement."}, {"for": ["IrAl", "NiAl", "RuAl"], "about": "DFT at 0 K in the DFT code, on the lowest form that a search with potentials found, but for any that was set aside. r²SCAN relaxed it, and PBEsol and RPBE are single points, scaled to their own bulk volumes. The boundary has the crystal's own composition. The parted faces keep the boundary's repeat, with no larger reconstruction, and may keep part of the boundary. A larger repeat or a further search may find a weaker cut. Our energies of conducting compounds' boundaries have no lab check, as we found no usable measurement."}], "members": [{"member": "CoAl"}, {"member": "IrAl", "r²SCAN": 1.61, "PBEsol": 1.565, "RPBE": 1.357}, {"member": "NiAl", "r²SCAN": 1.326, "PBEsol": 1.228, "RPBE": 1.094}, {"member": "RuAl", "r²SCAN": 1.788, "PBEsol": 1.79, "RPBE": 1.589}]}, {"quantity": "the work of separation, in J/m²", "methods_and_checks": [{"for": ["CoAl"], "about": "DFT at 0 K in the DFT code, on the lowest form that a search with potentials found, but for any that was set aside. The boundary has the crystal's own composition. The parted faces keep the boundary's repeat, with no larger reconstruction, and may keep part of the boundary. A larger repeat or a further search may find a weaker cut. Our energies of conducting compounds' boundaries have no lab check, as we found no usable measurement."}, {"for": ["IrAl", "NiAl", "RuAl"], "about": "DFT at 0 K in the DFT code, on the lowest form that a search with potentials found, but for any that was set aside. r²SCAN relaxed it, and PBEsol and RPBE are single points, scaled to their own bulk volumes. The boundary has the crystal's own composition. The parted faces keep the boundary's repeat, with no larger reconstruction, and may keep part of the boundary. A larger repeat or a further search may find a weaker cut. Our energies of conducting compounds' boundaries have no lab check, as we found no usable measurement."}], "members": [{"member": "CoAl"}, {"member": "IrAl", "r²SCAN": 3.18, "PBEsol": 3.37, "RPBE": 2.61}, {"member": "NiAl", "r²SCAN": 3.22, "PBEsol": 3.36, "RPBE": 2.62}, {"member": "RuAl", "r²SCAN": 3.62, "PBEsol": 3.91, "RPBE": 3.09}]}, {"quantity": "the excess volume, in Å³/Å²", "methods_and_checks": [{"for": ["CoAl"], "about": "DFT at 0 K in the DFT code, on the lowest form that a search with potentials found, but for any that was set aside. The boundary has the crystal's own composition. The parted faces keep the boundary's repeat, with no larger reconstruction, and may keep part of the boundary. A larger repeat or a further search may find a weaker cut. Our energies of conducting compounds' boundaries have no lab check, as we found no usable measurement."}, {"for": ["IrAl", "NiAl", "RuAl"], "about": "DFT at 0 K in the DFT code, on the lowest form that a search with potentials found, but for any that was set aside. r²SCAN relaxed it, and PBEsol and RPBE are single points, scaled to their own bulk volumes. The boundary has the crystal's own composition. The parted faces keep the boundary's repeat, with no larger reconstruction, and may keep part of the boundary. A larger repeat or a further search may find a weaker cut. Our energies of conducting compounds' boundaries have no lab check, as we found no usable measurement."}], "members": [{"member": "CoAl"}, {"member": "IrAl", "r²SCAN": 0.54}, {"member": "NiAl", "r²SCAN": 0.38}, {"member": "RuAl", "r²SCAN": 0.37}]}]}